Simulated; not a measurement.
{"formula": "Y3BiO7", "space_group": "P-1", "property": "elastic stiffness", "method": {"name": "r²SCAN, from the stresses under strains of about 1% with the atoms relaxed, at 0 K", "program": "dft", "known_error": "In our tests of r²SCAN on semiconductors and insulators without moments, the bulk modulus was typically 6% from the measured one (167 crystals), and the shear modulus 4%, mostly too high (57)."}, "notes": ["The constants are the independent ones, in Voigt's notation, with x along a and y in the plane of a and b.", "The first three moduli are a polycrystal's, as Hill's means of Reuss's and Voigt's bounds, and they give the sound speeds and the Debye temperature. The hydrostatic bulk modulus is a single crystal's, in the limit of zero pressure. The minimum conductivity is Cahill's estimate of what vibrations alone would carry in the same solid fully disordered, at high temperature, and isn't the crystal's.", "An elastically stable crystal can still have unstable vibrations.", "The values leave out spin–orbit coupling.", "The remaining notes are on the crystal's structure and ground state.", "The gap in r²SCAN is typically 20 to 30% too narrow, by our tests."], "caution": "The crystal's structure or ground state is in some doubt; see the notes after the results.", "values": {"bulk_modulus_GPa": 151, "shear_modulus_GPa": 76.1, "young_modulus_GPa": 195, "poisson_ratio": 0.28, "elastically_stable": true, "elastic_constants_GPa": {"C11": 265, "C12": 106, "C13": 101, "C22": 249, "C23": 95.6, "C33": 246, "C44": 75.0, "C55": 74.1, "C66": 82.6, "C14": 2.4, "C15": -1.9, "C16": -2.4, "C24": 3.2, "C25": 2.6, "C26": 9.4, "C34": 7.2, "C35": -13.4, "C36": 8.5, "C45": 9.6, "C46": 0.9, "C56": 2.6}, "density_g_per_cm3": 6.41, "hydrostatic_bulk_modulus_GPa": 150, "bulk_modulus_bounds_GPa": [150, 152], "shear_modulus_bounds_GPa": [75.3, 76.8], "universal_anisotropy_index": 0.11, "bulk_over_shear_modulus": 1.99, "young_moduli_along_x_y_z_GPa": [202, 190, 189], "linear_compressibilities_along_x_y_z_per_TPa": [1.93, 2.28, 2.45], "longitudinal_sound_speed_km_per_s": 6.27, "transverse_sound_speed_km_per_s": 3.44, "mean_sound_speed_km_per_s": 3.84, "debye_temperature_K": 476, "minimum_lattice_thermal_conductivity_W_per_m_K": 1.3}, "structure": {"cell": {"a": 6.497, "b": 6.488, "c": 7.643, "alpha": 73.1, "beta": 89.69, "gamma": 81.3}, "sites": [["Y", "2i", 0.2651, 0.4768, 0.3869], ["Y", "2i", 0.271, 0.4629, 0.8827], ["Y", "2i", 0.462, 0.9944, 0.2516], ["Bi", "1a", 0, 0, 0], ["Bi", "1b", 0, 0, 0.5], ["O", "2i", 0.0672, 0.6517, 0.6206], ["O", "2i", 0.0741, 0.6708, 0.0366], ["O", "2i", 0.1209, 0.9013, 0.2754], ["O", "2i", 0.2964, 0.0712, 0.5145], ["O", "2i", 0.2996, 0.0759, 0.9517], ["O", "2i", 0.4436, 0.3515, 0.1671], ["O", "2i", 0.4545, 0.3624, 0.6555]], "relaxed_in": "r²SCAN", "starting_structure": "a guess, made by putting other elements into another crystal's structure, and relaxing or resizing it with learned potentials"}, "ground_state": {"method": "r²SCAN", "program": "dft", "energy_above_hull_meV_per_atom": 0, "magnetic_order": "none"}, "notes_on_the_results": {"notes": ["The remaining notes are on the crystal's structure and ground state.", "Learned potentials relaxed some other structures of this formula and put them higher, and DFT didn't calculate them, so one may still be lower."]}, "run_times": {"this_property": ["r²SCAN relaxation in a fixed cell for the elastic constants, 13 runs (22 atoms, 72 k-points): from 16 s to 34 s (both of those: 5 steps) on 16 vCPUs (AMD EPYC), summing to 5.5 min."]}}